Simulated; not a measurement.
{"series": "The size of Cd on a site of Al in crystals with a gap, at the charge -1", "what_changes": "the host", "about": "These values are gathered from the members' own records, and the series may have further members that aren't given here. A pair of members is compared in the methods that have both. The methods disagree on it if two put it in opposite orders, each by more than any stated margin, and it's otherwise too close to tell if one is within that margin. Signs are counted likewise. A percentage is null where the mean size is within the margin. Agreement between methods doesn't show that they're right.", "quantities": [{"quantity": "the relaxation volume with the Fermi level tied to the valence band's edge, in Å³", "methods_and_checks": ["Plane-wave PAW DFT, from supercells' stresses, with each method on its own lattice. Against measurements, and as a share of their mean size, HSE06 missed the volumes of 12 dopants in Si, Ge, GaAs and diamond by 20% on average, the pressure shifts of 16 levels in Si, Ge, GaAs and InP by 19%, and the traceless dipoles of 6 defects in Si and diamond by 26%, with every clear sign right. Most of those levels' shifts are largely the band's own. No other host was checked, and so no oxide or nitride."], "members": [{"member": "wurtzite AlN", "HSE06": 10.4, "DD-r²SCAN": 10.4, "r²SCAN": 10.4}, {"member": "α-Al2O3", "HSE06": 12.4, "DD-r²SCAN": 12.1, "r²SCAN": 12.3, "HSEsol": 11.8}], "agreement": {"margin": 0.7, "all methods": {"on_each_member's_sign": {"agree": 2, "disagree": 0}, "on_each_pair's_order": {"agree": 1, "disagree": 0}}, "DD-r²SCAN against HSE06": {"on_each_member's_sign": {"agree": 2, "disagree": 0}, "on_each_pair's_order": {"agree": 1, "disagree": 0}, "mean_difference": -0.15, "mean_absolute_difference_as_percent_of_the_mean_size": 1.3, "mean_absolute_difference_in_changes_between_members_as_percent_of_their_mean_size": 15.0}, "r²SCAN against HSE06": {"on_each_member's_sign": {"agree": 2, "disagree": 0}, "on_each_pair's_order": {"agree": 1, "disagree": 0}, "mean_difference": -0.05, "mean_absolute_difference_as_percent_of_the_mean_size": 0.4, "mean_absolute_difference_in_changes_between_members_as_percent_of_their_mean_size": 5.0}}}]}